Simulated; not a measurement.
{"material": "amorphous As₂₇Te₆₄.₂Se₈.₈", "family": "chalcogenide glasses", "design": {"Ge": 0, "As": 27, "Sb": 0, "Si": 0, "Ga": 0, "chalcogens": {"Te": 88, "Se": 12}}, "nominal_atomic_percent": {"As": 27, "Te": 64.24, "Se": 8.76}, "method": "One small cell of this glass, which a learned potential quenched from the melt. r²SCAN-D3 in the DFT code relaxed the atoms without spin, in a cell whose volume the potential had set, and HSE06 was run on the result. A gap lies between a cell's highest filled and lowest empty levels at Γ. The gap without tail states leaves about four orbitals per hundred atoms out of each band. The formation energy is from the elements' crystals, with no correction. The quench is many orders of magnitude faster than any real melt's, and the glass has no hydrogen or pores, so a deposited film may be denser or lighter. This composition may crystallise or unmix when it is really melted. In tests r²SCAN-D3 lowered the potential's resting cells by 20 to 75 meV/atom, so the potential's structures are approximate.", "check_against_measurements": "None of these values has been checked against measurements.", "atoms_in_the_cell": {"As": 22, "Se": 7, "Te": 52}, "shows_crystalline_order": false, "formation_energy_ev_per_atom": 0.096, "r2scan_gap_ev": 0.486, "r2scan_gap_without_tail_states_ev": 0.968, "hse06_gap_ev": 0.739, "hse06_gap_without_tail_states_ev": 1.31, "relaxation": {"converged": true, "steps": 32, "energy_change_ev": -3.738, "largest_force_left_ev_per_angstrom": 0.055}, "structure_from_the_learned_potential": {"cubic_cell_side_angstrom": 13.93, "positions_angstrom": {"As": [[12.06, 2.263, 6.937], [4.429, 2.727, 5.285], [3.106, 9.308, 7.971], [11.161, 11.109, 1.197], [7.987, 13.894, 4.423], [5.825, 10.811, 10.482], [4.269, 0.96, 2.447], [4.953, 8.999, 1.861], [7.31, 7.088, 3.745], [10.62, 8.186, 5.376], [9.243, 4.242, 1.435], [12.93, 13.203, 12.799], [2.944, 7.504, 1.892], [11.179, 2.897, 0.585], [3.424, 10.878, 2.45], [4.985, 13.654, 0.387], [3.176, 5.962, 9.353], [11.147, 12.429, 5.952], [4.099, 5.148, 4.918], [3.601, 9.689, 10.384], [5.786, 7.065, 11.025], [10.867, 0.731, 8.549]], "Se": [[12.738, 12.95, 1.24], [5.48, 8.628, 4.172], [13.617, 5.384, 1.58], [11.521, 6.186, 10.08], [8.4, 7.437, 5.896], [1.511, 9.371, 2.537], [4.268, 7.258, 7.614]], "Te": [[2.351, 7.631, 13.248], [0.183, 10.82, 12.314], [12.444, 4.931, 13.302], [7.639, 6.04, 9.432], [5.048, 4.856, 2.436], [5.547, 12.987, 3.846], [1.161, 11.52, 5.89], [1.593, 0.304, 5.417], [12.13, 6.137, 6.222], [3.242, 2.378, 7.678], [9.657, 8.0, 9.562], [10.982, 7.461, 2.827], [4.843, 10.951, 6.703], [10.074, 11.369, 12.691], [7.714, 11.982, 0.138], [13.677, 3.739, 9.956], [12.566, 3.281, 2.806], [2.956, 3.544, 1.086], [6.886, 0.325, 11.041], [12.916, 13.141, 9.155], [8.837, 12.122, 9.344], [11.333, 0.916, 4.758], [2.425, 12.053, 10.207], [6.178, 5.433, 13.073], [6.769, 9.176, 12.312], [4.934, 3.962, 9.284], [7.389, 2.37, 1.072], [1.686, 0.327, 2.653], [8.64, 8.617, 2.021], [0.62, 7.462, 5.081], [8.956, 5.62, 13.159], [2.76, 4.989, 12.588], [1.552, 4.974, 4.316], [12.809, 11.05, 4.41], [7.436, 0.662, 6.95], [8.077, 2.725, 10.365], [8.992, 11.491, 4.781], [10.729, 2.037, 10.853], [11.426, 10.7, 8.994], [6.944, 3.184, 5.939], [1.19, 4.88, 7.834], [7.284, 9.89, 8.427], [4.619, 1.382, 12.312], [13.765, 9.08, 8.317], [9.109, 0.235, 1.337], [1.357, 1.516, 10.43], [0.905, 1.131, 13.182], [13.603, 7.578, 10.628], [3.2, 11.757, 13.908], [10.205, 4.127, 6.962], [12.654, 9.191, 0.176], [4.359, 13.116, 8.401]]}}, "structure_relaxed_by_dft": {"cubic_cell_side_angstrom": 13.93, "positions_angstrom": {"As": [[11.914, 2.519, 6.794], [4.44, 2.728, 5.043], [3.4, 9.241, 8.076], [11.762, 10.705, 1.217], [7.949, 13.603, 4.17], [6.078, 10.437, 10.899], [4.468, 0.705, 2.392], [4.757, 9.267, 2.062], [7.025, 7.061, 3.664], [10.6, 8.037, 4.922], [9.256, 4.14, 1.749], [12.489, 13.387, 12.765], [2.989, 7.522, 1.9], [11.349, 2.932, 1.098], [2.941, 10.865, 2.707], [4.74, 13.292, 0.332], [3.507, 6.211, 9.209], [10.874, 12.223, 6.026], [4.34, 5.177, 4.786], [3.733, 9.765, 10.484], [6.046, 6.501, 11.21], [10.951, 0.995, 8.546]], "Se": [[12.661, 12.96, 1.187], [5.348, 8.67, 4.331], [13.441, 6.038, 2.234], [11.71, 6.326, 10.258], [8.416, 7.256, 5.662], [1.292, 9.072, 2.803], [5.045, 7.469, 7.837]], "Te": [[2.863, 7.734, 13.235], [13.419, 11.127, 11.599], [12.62, 5.035, 0.05], [8.021, 5.823, 9.541], [5.206, 5.01, 2.257], [5.481, 12.66, 3.812], [1.262, 11.558, 5.772], [1.304, 0.376, 5.317], [12.04, 6.196, 6.198], [3.101, 2.419, 7.312], [9.525, 8.134, 9.309], [10.768, 7.245, 2.365], [4.321, 11.17, 6.562], [10.122, 10.774, 13.113], [8.214, 11.804, 0.877], [13.259, 3.916, 10.055], [12.685, 3.175, 3.328], [2.69, 3.861, 1.346], [6.252, 0.254, 11.269], [13.16, 13.55, 9.097], [8.594, 12.274, 9.103], [11.128, 1.192, 4.612], [2.878, 12.227, 10.318], [6.444, 4.589, 12.954], [6.934, 8.595, 12.484], [4.525, 3.805, 9.232], [7.489, 2.155, 1.337], [1.852, 0.356, 2.667], [8.26, 8.446, 1.851], [1.05, 7.862, 5.911], [9.238, 5.164, 13.249], [2.67, 4.934, 12.783], [1.75, 5.296, 4.394], [12.618, 10.956, 4.588], [7.688, 0.722, 6.594], [7.822, 2.122, 9.988], [8.657, 11.193, 5.04], [10.711, 2.573, 10.623], [11.057, 11.046, 8.471], [6.949, 3.198, 5.667], [1.391, 5.57, 7.505], [7.265, 9.841, 8.575], [4.259, 1.507, 12.78], [13.915, 9.467, 8.236], [8.882, 0.386, 13.688], [0.98, 1.572, 10.238], [0.722, 0.94, 12.974], [13.922, 7.545, 10.155], [2.679, 11.597, 0.128], [10.03, 4.341, 6.833], [13.737, 9.505, 13.816], [4.99, 13.219, 8.824]]}}, "run_times": ["a learned potential's quench at 0.5 K/ps in LAMMPS, 4 melts to a run, 4 runs (400 atoms): 4,022 to 5,365 s each on 4 vCPUs (AMD EPYC, Intel Xeon).", "a learned potential's quench of 6 small cells in LAMMPS (81 atoms): 199 s on 4 vCPUs (AMD EPYC).", "r²SCAN-D3 relaxation, 6 runs (81 atoms): 356 to 1,059 s each on 16 vCPUs (AMD EPYC, Intel Xeon).", "r²SCAN-D3 single point, 6 runs (81 atoms): 9 to 55 s each on 16 vCPUs (AMD EPYC, Intel Xeon).", "HSE06 single point, 6 runs (81 atoms): 30 to 94 s each on 16 vCPUs (AMD EPYC, Intel Xeon)."]}